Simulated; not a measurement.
{"formula": "SrYO(BO3)", "space_group": "Pnma", "property": "effective masses", "method": {"name": "r²SCAN without spin–orbit coupling or phonons, as the bare bands' conductivity masses, averaged over each edge's carriers at 300 K", "program": "The DFT code and BoltzTraP2 26.3.1", "known_error": "We have no test on bands as narrow as its holes', whose masses depend strongly on the functional, and whose real carriers often hop as small polarons, while in our tests the electrons' masses of 12 semiconductors were 8% off HSE06's."}, "notes": ["A carrier's mass is the harmonic mean over directions.", "The distance to the next band is the least at one k-point, among the states within 0.1 eV of the edge.", "The remaining notes are on the crystal's structure and ground state.", "The gap in r²SCAN is typically 20 to 30% too narrow, by our tests."], "structure": {"cell": {"a": 10.925, "b": 3.643, "c": 9.628}, "sites": [["Sr", "4c", 0.0843, 0.25, 0.1561], ["Y", "4c", 0.1097, 0.25, 0.5828], ["B", "4c", 0.2059, 0.25, 0.8645], ["O", "4c", 0.0019, 0.25, 0.3855], ["O", "4c", 0.0786, 0.25, 0.8605], ["O", "4c", 0.2655, 0.25, 0.9907], ["O", "4c", 0.2701, 0.25, 0.7406]], "relaxed_in": "r²SCAN", "starting_structure": "a guess, made by putting other elements into another crystal's structure, and relaxing or resizing it with learned potentials"}, "values": {"electron_mass_mₑ": 0.57, "electron_masses_by_direction_mₑ": {"along b": 0.41, "along c": 0.7, "along a": 0.71}, "electron_density_of_states_mass_mₑ": 0.57, "effective_density_of_conduction_states_at_300_K_per_cm3": 1.1e+19, "conduction_bottom_at": "Γ", "distance_to_the_next_conduction_band_eV": 0.22, "hole_mass_mₑ": 4.0, "hole_masses_by_direction_mₑ": {"along c": 1.8, "along b": 8.4, "along a": 16}, "hole_density_of_states_mass_mₑ": 6.8, "effective_density_of_valence_states_at_300_K_per_cm3": 4.4e+20, "valence_top_at": "Γ", "distance_to_the_next_valence_band_eV": 0.0}, "ground_state": {"method": "r²SCAN", "program": "dft", "energy_above_hull_meV_per_atom": 0, "magnetic_order": "none"}, "run_times": {"this_property": ["r²SCAN single point with band energies, 6 runs (28 atoms, 32 k-points): from 12 s (bands at 36 k-points) to 32 s (bands at 320 k-points) on 16 vCPUs (AMD EPYC), summing to 2.3 min.", "r²SCAN single point with band energies (28 atoms, 32 k-points, bands at 1 k-point): 11 s on 4 vCPUs (AMD EPYC).", "BoltzTraP2, band interpolation and Boltzmann transport (28 atoms, 8 bands, 483 irreducible k-points): 11 s on 4 vCPUs (Intel Xeon).", "Together these used 38 vCPU-minutes."]}}